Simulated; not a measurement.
{"material": "amorphous Si₃₆Ta₂₉Al₂₇Ti₈ oxide", "family": "silicate, aluminate and oxynitride glasses", "design": {"Al": 27, "Mg": 0, "Sr": 0, "La": 0, "Y": 0, "Sc": 0, "Ta": 29, "Ti": 8, "nitrogen": 0}, "nominal_atomic_percent": {"Si": 11.96, "Ta": 9.63, "Al": 8.97, "Ti": 2.66, "O": 66.78}, "method": "One small cell of this glass, which a learned potential quenched from the melt. r²SCAN in the DFT code relaxed the atoms without spin, in a cell whose volume the potential had set, and HSE06 was run on the result. A gap lies between a cell's highest filled and lowest empty levels at Γ, so tail and defect states count. The formation energy is from the elements' crystals and O₂ and N₂ molecules, with no correction. The quench is many orders of magnitude faster than any real melt's, and the glass has no hydrogen or pores, so a deposited film may be denser or lighter. This composition may crystallise or unmix when it is really melted.", "check_against_measurements": "None of these values has been checked against measurements.", "atoms_in_the_cell": {"Al": 7, "O": 52, "Si": 9, "Ta": 7, "Ti": 3}, "shows_crystalline_order": false, "formation_energy_ev_per_atom": -2.985, "r2scan_gap_ev": 3.473, "hse06_gap_ev": 4.849, "relaxation": {"converged": true, "steps": 6, "energy_change_ev": -0.219, "largest_force_left_ev_per_angstrom": 0.046}, "structure_from_the_learned_potential": {"cubic_cell_side_angstrom": 10.493, "positions_angstrom": {"Al": [[5.937, 6.735, 8.485], [9.747, 1.638, 0.694], [6.261, 3.898, 8.243], [5.193, 9.673, 7.923], [1.6, 5.779, 2.588], [5.136, 2.124, 2.772], [7.225, 1.397, 9.122]], "O": [[0.651, 7.984, 5.026], [7.11, 5.516, 7.84], [2.447, 7.137, 1.976], [7.681, 0.685, 7.525], [9.834, 3.28, 0.062], [3.182, 0.644, 10.057], [0.266, 2.92, 8.132], [8.91, 4.17, 3.621], [6.883, 2.49, 3.039], [9.349, 1.326, 2.375], [9.161, 2.206, 5.391], [2.623, 7.226, 6.658], [0.37, 8.298, 7.644], [7.749, 4.512, 1.252], [5.77, 2.599, 9.469], [1.758, 4.606, 6.821], [5.045, 8.557, 1.91], [5.969, 7.174, 10.16], [8.124, 1.11, 0.15], [4.868, 5.206, 8.544], [5.86, 0.107, 9.355], [5.085, 4.102, 2.793], [8.776, 7.482, 6.13], [3.556, 9.154, 8.288], [2.636, 3.79, 9.155], [4.095, 5.014, 0.479], [1.566, 8.977, 10.003], [5.741, 0.844, 1.586], [3.185, 8.343, 4.302], [9.713, 9.929, 5.93], [7.437, 0.139, 4.203], [3.491, 3.716, 5.111], [9.377, 4.674, 6.156], [8.032, 3.086, 8.568], [0.064, 5.674, 1.815], [1.997, 5.898, 4.449], [5.948, 8.155, 7.555], [2.407, 4.294, 2.394], [4.528, 1.5, 4.252], [2.418, 10.009, 1.782], [8.472, 7.108, 0.561], [0.801, 3.599, 4.618], [7.644, 9.314, 1.813], [9.603, 5.227, 9.148], [6.686, 6.384, 2.587], [4.004, 2.488, 1.359], [5.691, 3.107, 6.779], [2.657, 2.121, 7.109], [2.619, 6.43, 9.3], [4.909, 0.438, 6.73], [6.921, 5.245, 4.917], [0.641, 0.821, 0.226]], "Si": [[1.823, 3.31, 7.825], [1.908, 10.375, 0.27], [10.118, 8.377, 6.22], [2.175, 7.446, 5.152], [3.521, 5.114, 9.474], [3.817, 4.067, 1.733], [2.072, 4.398, 5.242], [9.544, 3.602, 8.956], [9.708, 3.668, 4.914]], "Ta": [[6.675, 7.724, 1.3], [4.321, 2.079, 6.041], [9.231, 5.428, 0.562], [2.134, 8.04, 8.424], [7.616, 0.655, 2.287], [7.069, 4.513, 3.102], [8.312, 0.622, 5.795]], "Ti": [[7.989, 5.832, 6.234], [4.806, 1.277, 10.441], [3.32, 8.581, 2.467]]}}, "structure_relaxed_by_dft": {"cubic_cell_side_angstrom": 10.493, "positions_angstrom": {"Al": [[5.946, 6.721, 8.463], [9.74, 1.631, 0.701], [6.266, 3.856, 8.198], [5.191, 9.634, 7.896], [1.622, 5.808, 2.587], [5.134, 2.109, 2.755], [7.226, 1.359, 9.119]], "O": [[0.657, 7.983, 5.049], [7.106, 5.486, 7.805], [2.429, 7.185, 1.967], [7.625, 0.67, 7.488], [9.816, 3.279, 0.087], [3.192, 0.636, 10.046], [0.27, 2.923, 8.146], [8.876, 4.124, 3.593], [6.885, 2.488, 2.99], [9.346, 1.255, 2.369], [9.19, 2.255, 5.458], [2.613, 7.244, 6.689], [0.371, 8.322, 7.663], [7.77, 4.528, 1.272], [5.792, 2.567, 9.441], [1.734, 4.603, 6.82], [4.989, 8.488, 1.858], [6.008, 7.174, 10.135], [8.108, 1.104, 0.171], [4.867, 5.191, 8.527], [5.854, 0.058, 9.354], [5.078, 4.12, 2.803], [8.761, 7.543, 6.131], [3.564, 9.103, 8.316], [2.623, 3.802, 9.154], [4.121, 5.005, 0.474], [1.57, 8.991, 10.032], [5.724, 0.789, 1.575], [3.179, 8.361, 4.324], [9.747, 9.95, 5.929], [7.432, 0.203, 4.25], [3.46, 3.694, 5.104], [9.366, 4.764, 6.096], [8.06, 3.062, 8.56], [0.063, 5.684, 1.874], [2.002, 5.914, 4.45], [5.968, 8.13, 7.515], [2.412, 4.316, 2.364], [4.551, 1.484, 4.244], [2.436, 10.054, 1.804], [8.469, 7.083, 0.589], [0.778, 3.645, 4.595], [7.634, 9.295, 1.863], [9.606, 5.231, 9.169], [6.673, 6.388, 2.571], [4.009, 2.486, 1.365], [5.717, 3.079, 6.71], [2.659, 2.128, 7.113], [2.633, 6.426, 9.338], [4.861, 0.421, 6.744], [6.956, 5.28, 4.883], [0.658, 0.849, 0.209]], "Si": [[1.823, 3.311, 7.817], [1.912, 10.387, 0.296], [10.131, 8.39, 6.238], [2.186, 7.45, 5.185], [3.535, 5.102, 9.472], [3.826, 4.061, 1.729], [2.07, 4.405, 5.241], [9.554, 3.604, 8.985], [9.694, 3.703, 4.9]], "Ta": [[6.642, 7.731, 1.295], [4.316, 2.051, 6.019], [9.259, 5.446, 0.592], [2.129, 8.031, 8.471], [7.609, 0.629, 2.3], [7.042, 4.52, 3.08], [8.359, 0.651, 5.805]], "Ti": [[7.977, 5.9, 6.22], [4.816, 1.225, 10.427], [3.295, 8.608, 2.502]]}}, "run_times": ["a learned potential's quench at 7 K/ps in LAMMPS, 4 melts to a run, 4 runs (397 to 400 atoms): 3,575 to 4,435 s each on 4 vCPUs (AMD EPYC).", "a learned potential's quench of 6 small cells in LAMMPS (78 atoms): 189 s on 4 vCPUs (AMD EPYC).", "r²SCAN relaxation, 6 runs (78 to 81 atoms): 28 to 160 s each on 16 vCPUs (AMD EPYC, Intel Xeon).", "r²SCAN single point, 6 runs (78 to 81 atoms): 9 to 13 s each on 16 vCPUs (AMD EPYC, Intel Xeon).", "HSE06 single point, 6 runs (78 to 81 atoms): 19 to 38 s each on 16 vCPUs (AMD EPYC, Intel Xeon)."]}